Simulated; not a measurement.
{"subject": "Diffusion of Ti along the (11-22)[1-100] symmetric tilt boundary of Ru (hcp)", "series": ["Solutes and the host's own atoms diffusing along the (11-22)[1-100] symmetric tilt boundary of Ru (hcp), in which the moving element changes", "Diffusion of Ti along grain boundaries of Ru (hcp), in which the boundary changes", "Diffusion of Ti along the (11-22)[1-100] symmetric tilt boundary of metals, in which the host changes"], "method": "Plane-wave PAW r²SCAN, at a cutoff of 450 eV, with no spin–orbit coupling, zero-point energy, tunnelling or entropy. The periodic cell has 176 sites and one defect, 10.1 Å from its images. Its size is fixed, as are the atoms at its second boundary, 12.7 Å away. The perfect crystal's cell has 96 sites, and meshes that are about as dense. A learned potential proposed the defect's forms and the hops between them, some of several atoms at once, within about 4.5 Å of the boundary. An optimiser of ours then relaxed on r²SCAN's forces the forms that might be lowest, and the forms and saddles of the lowest routes, aiming at 0.03 eV/Å, on 4 k-points and with a Gaussian smearing of 0.25 eV. Those runs had no spin. It passed by those of the host's hops that the potential, corrected by the case's DFT results, put about 0.3 eV or more under their route's top. Hops in which atoms pass from site to site in a ring round the cell were left out. Each relaxed hop was traced from end to end, in steps that move no atom by more than about 1 Å, so a short one may have no points but its ends and its top. No frequencies were calculated. Each energy is a single point on 25 k-points, with a search for lower electronic states, extrapolated from a smearing of 0.15 eV. There the program solves a few k-points and interpolates to the rest, and the search's trials take a coarser mesh. The other methods are such single points on r²SCAN's deciding structures, on 25 k-points, scaled to their own volume of Ru: PBEsol (360 eV, lengths × 0.9954) and RPBE (360 eV, lengths × 1.0116). Lengths, charges and moments are r²SCAN's. A route is a chain of hops that carries Ti on without end, at least partly along the named direction, and its migration barrier is its highest point over that defect's lowest form. A guest and its vacancy or extra atom travel together, within about half the cell's width, so routes on which they part are left out. Each activation energy counts from the lowest state in its own cell, so where the boundary binds the mover it can have a higher one than the crystal and still carry more. An activation energy adds the cost of forming that defect from the lowest state of Ti in the same cell, with the host's atoms taken from or given to the perfect crystal.", "known_errors": "In random cases without a gap, a second search, twice as hard and on another potential, changed the easiest direction's value by 0.03 eV on average (2% of the mean value), and by over 0.1 eV in 4 of 32, and the other direction's by 0.02 eV on average (1% of the mean value), and by over 0.1 eV in 3 of 32. In tests, mostly of metals' grain boundaries, a new search in a cell of about twice the area changed the easiest direction's value by 0.15 eV on average (8% of the mean value), and by over 0.1 eV in 7 of 12, and the other direction's by 0.13 eV on average (6% of the mean value), and by over 0.1 eV in 3 of 11. One ordered boundary or interface at 0 K isn't a real one, which is more disordered and has many routes.", "lab_check": "This sort missed its lab check, of activation energies in metals. Differences between guests in one metal were off by 0.41 eV, or 148% of their measured size. Differences between metals' self-diffusion were off by 0.50 eV, or 54% of their measured size. Most guests' measurements are of the triple product, which includes segregation, and were compared with the route's top over the guest in the perfect crystal. The median of three of our higher-energy boundaries stood for a polycrystal. Each was taken in its easiest direction, though a real polycrystal needs the harder ones too.", "clean_boundary": {"method": "r²SCAN", "crystal": "hcp", "disorientation_deg": 64.8, "energy_J_m2": 0.768, "excess_volume_A": 0.13, "work_of_separation_J_m2": 6.07, "roomiest_hole_radius_A": 2.03, "roomiest_hole_radius_in_the_bulk_A": 1.89, "repeat_in_coincidence_cells": 1, "found_by": "A search of 2,347 trials on interatomic potentials, ranked by the learned PET-MAD, varied the grains' slide, the boundary's number of atoms and its repeat, at the crystal's composition. r²SCAN relaxed the lowest candidates, and this is the lowest of those that ended soundly, or the simplest that ties with it."}, "in_the_perfect_crystal": [{"defect": "Ti on a site", "searched": {"PET-MAD": {"starts": 5, "forms": 1}, "r²SCAN": {"forms": 1}}, "forms": [{"form": "A", "Ti": {"neighbours_A": {"Ru": [2.66, 2.66, 2.66, 2.66, 2.66, 2.66, 2.72, 2.73, 2.73, 2.73, 2.73, 2.73]}, "next_atom_beyond_those_A": 3.77, "Voronoi_volume_A3": 13.8, "from_the_nearest_Ru_site_A": 0.0, "Bader_charge_e": 1.45}, "over_the_lowest_form_eV": {"r²SCAN": 0.0}}], "lowest_form_over_the_lowest_state_of_Ti_here_eV": {"r²SCAN": 0.0, "PBEsol": 0.0, "RPBE": 0.0}}, {"defect": "Ti in place of Ru, with one Ru vacancy", "searched": {"PET-MAD": {"starts": 40, "forms": 15, "paths": 51}, "r²SCAN": {"forms": 9, "paths": 2, "further_tops_looked_at": 6}}, "forms": [{"form": "A", "Ti": {"neighbours_A": {"Ru": [2.61, 2.61, 2.65, 2.65, 2.72, 2.72, 2.72, 2.75, 2.75, 2.78, 2.78]}, "next_atom_beyond_those_A": 3.67, "Voronoi_volume_A3": 15.2, "from_the_nearest_Ru_site_A": 0.13, "Bader_charge_e": 1.45}, "emptiest_Ru_site_before_it_was_emptied": {"neighbours_A": {"Ru": [2.64, 2.64, 2.64, 2.64, 2.64, 2.64, 2.7, 2.7, 2.7, 2.7, 2.7, 2.7]}, "next_atom_beyond_those_A": 3.78, "Voronoi_volume_A3": 13.5}, "nearest_atom_to_that_site_now_A": 2.51, "Ti_to_that_A": 2.51, "over_the_lowest_form_eV": {"r²SCAN": 0.0}}, {"form": "B", "Ti": {"neighbours_A": {"Ru": [2.62, 2.62, 2.65, 2.67, 2.67, 2.7, 2.71, 2.71, 2.76, 2.8, 2.87]}, "next_atom_beyond_those_A": 3.66, "Voronoi_volume_A3": 15.2, "from_the_nearest_Ru_site_A": 0.13, "Bader_charge_e": 1.44}, "emptiest_Ru_site_before_it_was_emptied": {"neighbours_A": {"Ru": [2.64, 2.64, 2.64, 2.64, 2.64, 2.64, 2.7, 2.7, 2.7, 2.7, 2.7, 2.7]}, "next_atom_beyond_those_A": 3.78, "Voronoi_volume_A3": 13.5}, "nearest_atom_to_that_site_now_A": 2.58, "Ti_to_that_A": 2.58, "over_the_lowest_form_eV": {"r²SCAN": 0.07}}, {"form": "C", "Ti": {"neighbours_A": {"Ru": [2.66, 2.66, 2.66, 2.66, 2.67, 2.67, 2.72, 2.72, 2.72, 2.72, 2.72, 2.73]}, "next_atom_beyond_those_A": 3.77, "Voronoi_volume_A3": 13.8, "from_the_nearest_Ru_site_A": 0.0, "Bader_charge_e": 1.46}, "emptiest_Ru_site_before_it_was_emptied": {"neighbours_A": {"Ru": [2.64, 2.64, 2.64, 2.64, 2.64, 2.64, 2.7, 2.7, 2.7, 2.7, 2.7, 2.7]}, "next_atom_beyond_those_A": 3.78, "Voronoi_volume_A3": 13.5}, "nearest_atom_to_that_site_now_A": 2.6, "Ti_to_that_A": 6.58, "over_the_lowest_form_eV": {"r²SCAN": 0.07}}, {"form": "D", "Ti": {"neighbours_A": {"Ru": [2.66, 2.66, 2.66, 2.66, 2.66, 2.66, 2.71, 2.71, 2.72, 2.72, 2.74, 2.74]}, "next_atom_beyond_those_A": 3.77, "Voronoi_volume_A3": 13.8, "from_the_nearest_Ru_site_A": 0.01, "Bader_charge_e": 1.45}, "emptiest_Ru_site_before_it_was_emptied": {"neighbours_A": {"Ru": [2.64, 2.64, 2.64, 2.64, 2.64, 2.64, 2.7, 2.7, 2.7, 2.7, 2.7, 2.7]}, "next_atom_beyond_those_A": 3.78, "Voronoi_volume_A3": 13.5}, "nearest_atom_to_that_site_now_A": 2.61, "Ti_to_that_A": 4.69, "over_the_lowest_form_eV": {"r²SCAN": 0.08}}], "lowest_form_over_the_lowest_state_of_Ti_here_eV": {"r²SCAN": 2.77, "PBEsol": 2.97, "RPBE": 2.6}, "main_hops": [{"hop": 1, "between_forms": ["A", "A"], "atoms_that_move_A": [["Ti", 2.38]], "Ti_at_the_top": {"neighbours_A": {"Ru": [2.43, 2.44, 2.44, 2.44]}, "next_atom_beyond_those_A": 2.99, "Voronoi_volume_A3": 17.2, "Bader_charge_e": 1.43}, "top_over_its_two_ends_eV": {"r²SCAN": [0.69, 0.69]}, "top_over_the_lowest_form_eV": {"r²SCAN": 0.69}}, {"hop": 2, "between_forms": ["A", "B"], "atoms_that_move_A": [["Ru", 2.65]], "Ru_at_the_top": {"neighbours_A": {"Ti": [2.38], "Ru": [2.44, 2.48, 2.5]}, "next_atom_beyond_those_A": 2.92, "Voronoi_volume_A3": 17.2, "Bader_charge_e": -0.14}, "top_over_its_two_ends_eV": {"r²SCAN": [2.29, 2.22]}, "top_over_the_lowest_form_eV": {"r²SCAN": 2.29}}], "lowest_route_in_any_direction": {"hops_in_a_repeat": 6, "repeat_A": 4.26, "highest_hop": 2, "migration_barrier_eV": {"r²SCAN": 2.29, "PBEsol": 2.35, "RPBE": 2.13}}}, {"defect": "Ti as an interstitial, or on a site beside an interstitial Ru atom", "not_calculated": "The learned potential put this defect's forms, and any routes that it found, over 1 eV above another's."}], "at_the_boundary": [{"defect": "Ti on a site", "searched": {"PET-MAD": {"starts": 20, "forms": 4}, "r²SCAN": {"forms": 4}}, "forms": [{"form": "A", "Ti": {"height_A": 0.0, "neighbours_A": {"Ru": [2.64, 2.71, 2.71, 2.72, 2.72, 2.73, 2.73, 2.73, 2.73, 2.75, 2.79, 2.79]}, "next_atom_beyond_those_A": 3.74, "Voronoi_volume_A3": 14.6, "from_the_nearest_Ru_site_A": 0.07, "Bader_charge_e": 1.46}, "over_the_lowest_form_eV": {"r²SCAN": 0.0}}], "lowest_form_over_the_lowest_state_of_Ti_here_eV": {"r²SCAN": 0.0, "PBEsol": 0.0, "RPBE": 0.0}}, {"defect": "Ti in place of Ru, with one Ru vacancy", "searched": {"PET-MAD": {"starts": 164, "forms": 138, "paths": 549}, "r²SCAN": {"forms": 15, "paths": 11, "further_tops_looked_at": 6}}, "forms": [{"form": "A", "Ti": {"height_A": 0.8, "neighbours_A": {"Ru": [2.56, 2.56, 2.66, 2.7, 2.7, 2.82, 2.85, 2.93, 2.95, 3.04]}, "next_atom_beyond_those_A": 3.25, "Voronoi_volume_A3": 17.1, "from_the_nearest_Ru_site_A": 0.46, "Bader_charge_e": 1.47}, "emptiest_Ru_site_before_it_was_emptied": {"height_A": 1.25, "neighbours_A": {"Ru": [2.5, 2.61, 2.63, 2.65, 2.65, 2.67, 2.67, 2.67, 2.68, 2.75, 2.76]}, "next_atom_beyond_those_A": 3.64, "Voronoi_volume_A3": 13.8}, "nearest_atom_to_that_site_now_A": 2.05, "Ti_to_that_A": 2.05, "over_the_lowest_form_eV": {"r²SCAN": 0.0}}, {"form": "B", "Ti": {"height_A": 1.2, "neighbours_A": {"Ru": [2.46, 2.57, 2.59, 2.63, 2.71, 2.79, 2.84, 2.84, 2.85, 2.87]}, "next_atom_beyond_those_A": 3.31, "Voronoi_volume_A3": 16.0, "from_the_nearest_Ru_site_A": 0.27, "Bader_charge_e": 1.44}, "emptiest_Ru_site_before_it_was_emptied": {"height_A": 1.25, "neighbours_A": {"Ru": [2.5, 2.61, 2.63, 2.65, 2.65, 2.67, 2.67, 2.67, 2.68, 2.75, 2.76]}, "next_atom_beyond_those_A": 3.64, "Voronoi_volume_A3": 13.8}, "nearest_atom_to_that_site_now_A": 2.37, "Ti_to_that_A": 2.39, "over_the_lowest_form_eV": {"r²SCAN": 0.09}}, {"form": "C", "Ti": {"height_A": 0.01, "neighbours_A": {"Ru": [2.65, 2.69, 2.7, 2.71, 2.71, 2.72, 2.73, 2.74, 2.75, 2.76, 2.79, 2.81]}, "next_atom_beyond_those_A": 3.75, "Voronoi_volume_A3": 14.6, "from_the_nearest_Ru_site_A": 0.06, "Bader_charge_e": 1.47}, "emptiest_Ru_site_before_it_was_emptied": {"height_A": 1.25, "neighbours_A": {"Ru": [2.5, 2.61, 2.63, 2.65, 2.65, 2.67, 2.67, 2.67, 2.68, 2.75, 2.76]}, "next_atom_beyond_those_A": 3.64, "Voronoi_volume_A3": 13.8}, "nearest_atom_to_that_site_now_A": 2.36, "Ti_to_that_A": 5.08, "over_the_lowest_form_eV": {"r²SCAN": 0.09}}, {"form": "D", "Ti": {"height_A": 1.21, "neighbours_A": {"Ru": [2.48, 2.59, 2.59, 2.63, 2.71, 2.72, 2.73, 2.82, 2.88, 2.91]}, "next_atom_beyond_those_A": 3.32, "Voronoi_volume_A3": 15.8, "from_the_nearest_Ru_site_A": 0.26, "Bader_charge_e": 1.44}, "emptiest_Ru_site_before_it_was_emptied": {"height_A": 1.25, "neighbours_A": {"Ru": [2.5, 2.61, 2.63, 2.65, 2.65, 2.67, 2.67, 2.67, 2.68, 2.75, 2.76]}, "next_atom_beyond_those_A": 3.64, "Voronoi_volume_A3": 13.8}, "nearest_atom_to_that_site_now_A": 2.35, "Ti_to_that_A": 2.4, "over_the_lowest_form_eV": {"r²SCAN": 0.11}}, {"form": "E", "Ti": {"height_A": 0.03, "neighbours_A": {"Ru": [2.63, 2.66, 2.69, 2.69, 2.69, 2.7, 2.74, 2.77, 2.78, 2.82, 2.83]}, "next_atom_beyond_those_A": 3.78, "Voronoi_volume_A3": 15.4, "from_the_nearest_Ru_site_A": 0.06, "Bader_charge_e": 1.44}, "emptiest_Ru_site_before_it_was_emptied": {"height_A": 1.25, "neighbours_A": {"Ru": [2.5, 2.61, 2.63, 2.65, 2.65, 2.67, 2.67, 2.67, 2.68, 2.75, 2.76]}, "next_atom_beyond_those_A": 3.64, "Voronoi_volume_A3": 13.8}, "nearest_atom_to_that_site_now_A": 2.39, "Ti_to_that_A": 2.62, "over_the_lowest_form_eV": {"r²SCAN": 0.17}}, {"form": "F", "Ti": {"height_A": 1.22, "neighbours_A": {"Ru": [2.49, 2.62, 2.63, 2.65, 2.68, 2.68, 2.7, 2.72, 2.72, 2.73, 2.78]}, "next_atom_beyond_those_A": 3.58, "Voronoi_volume_A3": 14.0, "from_the_nearest_Ru_site_A": 0.05, "Bader_charge_e": 1.42}, "emptiest_Ru_site_before_it_was_emptied": {"height_A": 1.25, "neighbours_A": {"Ru": [2.5, 2.61, 2.63, 2.65, 2.65, 2.67, 2.67, 2.67, 2.68, 2.75, 2.76]}, "next_atom_beyond_those_A": 3.64, "Voronoi_volume_A3": 13.8}, "nearest_atom_to_that_site_now_A": 2.28, "Ti_to_that_A": 3.65, "over_the_lowest_form_eV": {"r²SCAN": 0.47}}, {"form": "G", "Ti": {"height_A": 1.13, "neighbours_A": {"Ru": [2.45, 2.57, 2.68, 2.72, 2.74, 2.74, 2.74, 2.75, 2.77, 2.8]}, "next_atom_beyond_those_A": 3.43, "Voronoi_volume_A3": 15.7, "from_the_nearest_Ru_site_A": 0.18, "Bader_charge_e": 1.43}, "emptiest_Ru_site_before_it_was_emptied": {"height_A": 0.0, "neighbours_A": {"Ru": [2.65, 2.65, 2.67, 2.67, 2.69, 2.69, 2.73, 2.73, 2.75, 2.75, 2.76, 2.76]}, "next_atom_beyond_those_A": 3.81, "Voronoi_volume_A3": 14.2}, "nearest_atom_to_that_site_now_A": 2.51, "Ti_to_that_A": 2.51, "over_the_lowest_form_eV": {"r²SCAN": 0.62}}], "lowest_form_over_the_lowest_state_of_Ti_here_eV": {"r²SCAN": 2.13, "PBEsol": 2.28, "RPBE": 1.99}, "main_hops": [{"hop": 1, "between_forms": ["B", "D"], "atoms_that_move_A": [["Ti", 2.14]], "Ti_at_the_top": {"height_A": 1.1, "neighbours_A": {"Ru": [2.44, 2.46, 2.5, 2.62, 2.64, 2.89, 2.97, 3.04]}, "next_atom_beyond_those_A": 3.08, "Voronoi_volume_A3": 17.0, "Bader_charge_e": 1.44}, "top_over_its_two_ends_eV": {"r²SCAN": [0.31, 0.28]}, "top_over_the_lowest_form_eV": {"r²SCAN": 0.39}}, {"hop": 2, "between_forms": ["B", "one that isn't listed"], "atoms_that_move_A": [["Ru", 2.22]], "Ru_at_the_top": {"height_A": 0.02, "neighbours_A": {"Ru": [2.49, 2.54, 2.59, 2.8, 2.84, 2.85], "Ti": [2.84]}, "next_atom_beyond_those_A": 3.25, "Voronoi_volume_A3": 17.8, "Bader_charge_e": 0.03, "moment_muB": 0.98}, "top_over_the_lowest_form_eV": {"r²SCAN": 1.36}}, {"hop": 3, "between_forms": ["A", "one that isn't listed"], "atoms_that_move_A": [["Ru", 2.5]], "Ru_at_the_top": {"height_A": 0.97, "neighbours_A": {"Ru": [2.46, 2.53, 2.55, 2.59, 2.75, 2.79], "Ti": [2.47]}, "next_atom_beyond_those_A": 3.14, "Voronoi_volume_A3": 16.7, "Bader_charge_e": -0.12}, "top_over_the_lowest_form_eV": {"r²SCAN": 1.37}}, {"hop": 4, "between_forms": ["E", "G"], "atoms_that_move_A": [["Ti", 2.46]], "Ti_at_the_top": {"height_A": 0.69, "neighbours_A": {"Ru": [2.38, 2.4, 2.44, 2.54]}, "next_atom_beyond_those_A": 2.9, "Voronoi_volume_A3": 17.7, "Bader_charge_e": 1.4}, "top_over_its_two_ends_eV": {"r²SCAN": [1.25, 0.8]}, "top_over_the_lowest_form_eV": {"r²SCAN": 1.42}}, {"hop": 5, "between_forms": ["A", "F"], "atoms_that_move_A": [["Ru", 2.54]], "Ru_at_the_top": {"height_A": 1.02, "neighbours_A": {"Ti": [2.46], "Ru": [2.46, 2.51, 2.56, 2.57, 2.74, 2.96, 3.02]}, "next_atom_beyond_those_A": 3.2, "Voronoi_volume_A3": 16.5, "Bader_charge_e": -0.12}, "top_over_its_two_ends_eV": {"r²SCAN": [1.43, 0.96]}, "top_over_the_lowest_form_eV": {"r²SCAN": 1.43}}, {"hop": 6, "between_forms": ["D", "G"], "atoms_that_move_A": [["Ru", 2.86]], "Ru_at_the_top": {"height_A": 0.67, "neighbours_A": {"Ru": [2.36, 2.44], "Ti": [2.46]}, "next_atom_beyond_those_A": 2.81, "Voronoi_volume_A3": 17.6, "Bader_charge_e": -0.07}, "top_over_its_two_ends_eV": {"r²SCAN": [1.89, 1.38]}, "top_over_the_lowest_form_eV": {"r²SCAN": 2.0}}], "lowest_route_along_[1-100]": {"hops_in_a_repeat": 18, "repeat_A": {"[1-100]": 4.68, "[11-2-3]": 0.0}, "highest_hop": 6, "migration_barrier_eV": {"r²SCAN": 2.0, "PBEsol": 2.11, "RPBE": 1.89}}, "lowest_route_along_[11-2-3]": {"hops_in_a_repeat": 10, "repeat_A": {"[1-100]": 0.0, "[11-2-3]": 5.05}, "highest_hop": 5, "migration_barrier_eV": {"r²SCAN": 1.43, "PBEsol": 1.49, "RPBE": 1.34}}}, {"defect": "Ti as an interstitial, or on a site beside an interstitial Ru atom", "not_calculated": "The learned potential put this defect's forms, and any routes that it found, over 1 eV above another's."}], "result": {"in the perfect crystal": {"carried_in_r²SCAN_by": "Ti in place of Ru, with one Ru vacancy", "activation_energy_eV": {"r²SCAN": 5.06, "PBEsol": 5.33, "RPBE": 4.73}}, "along [1-100]": {"carried_in_r²SCAN_by": "Ti in place of Ru, with one Ru vacancy", "activation_energy_eV": {"r²SCAN": 4.12, "PBEsol": 4.39, "RPBE": 3.88}}, "along [11-2-3]": {"carried_in_r²SCAN_by": "Ti in place of Ru, with one Ru vacancy", "activation_energy_eV": {"r²SCAN": 3.56, "PBEsol": 3.77, "RPBE": 3.32}}, "segregation_energy_eV_negative_if_bound": {"r²SCAN": -0.28, "PBEsol": -0.3, "RPBE": -0.27}, "easiest_top_over_the_lowest_state_in_the_perfect_crystal_eV": {"r²SCAN": 3.28, "PBEsol": 3.47, "RPBE": 3.05}, "easiest_direction_less_the_perfect_crystal_eV": {"r²SCAN": -1.5, "PBEsol": -1.56, "RPBE": -1.4}, "agreement": "The methods agree on the sign. In r²SCAN, PBEsol and RPBE the activation energy is lower along the boundary. They span 0.16 eV, or 10% of the largest.", "with_the_segregation_energy_counted": {"about": "That difference plus the segregation energy is the change in the activation energy of the flux of Ti, while it's dilute and in equilibrium with the perfect crystal. A strongly bound one soon fills its sites, and then gains less.", "easiest_direction_less_the_perfect_crystal_eV": {"r²SCAN": -1.78, "PBEsol": -1.86, "RPBE": -1.68}, "agreement": "The methods agree on the sign. In r²SCAN, PBEsol and RPBE that flux has a lower activation energy along the boundary. They span 0.18 eV, or 10% of the largest."}, "log10_rates": {"about": "The common logarithm of (kT/h) exp(−E/kT), per second, with that activation energy as E. The prefactor is assumed, and entropies and correlation are left out, so it may be off by a few powers of ten.", "at_100_C": {"easiest direction": {"r²SCAN": -35.2, "PBEsol": -38.0, "RPBE": -31.9, "spread": 6.1}, "perfect crystal": {"r²SCAN": -55.4, "PBEsol": -59.1, "RPBE": -51.0, "spread": 8.1}}, "at_400_C": {"easiest direction": {"r²SCAN": -13.5, "PBEsol": -15.1, "RPBE": -11.7, "spread": 3.4}, "perfect crystal": {"r²SCAN": -24.7, "PBEsol": -26.8, "RPBE": -22.3, "spread": 4.5}}}}, "structures": {"of": "Ti in place of Ru, with one Ru vacancy, at the boundary, relaxed in r²SCAN", "cell_A": [[9.3673, 5.0477, 0.0], [0.0, 10.0955, 0.0], [0.0, 0.0, 25.3809]], "boundary_at_z_A": 12.69, "symbols": "Ru Ru Ru Ru Ru Ru Ru Ru Ru Ru Ru Ru Ru Ru Ru Ru Ru Ru Ru Ru Ru Ru Ru Ru Ru Ru Ru Ru Ru Ru Ru Ru Ru Ru Ru Ru Ru Ru Ru Ru Ru Ru Ru Ru Ru Ru Ru Ru Ru Ru Ru Ru Ru Ru Ru Ru Ru Ru Ru Ru Ru Ru Ru Ru Ru Ru Ru Ru Ru Ru Ru Ru Ru Ru Ru Ru Ru Ru Ru Ru Ru Ru Ru Ru Ru Ru Ru Ru Ru Ru Ru Ru Ru Ru Ru Ru Ru Ru Ru Ru Ru Ru Ru Ru Ru Ru Ru Ru Ru Ru Ru Ru Ru Ru Ru Ru Ru Ru Ru Ru Ru Ru Ru Ru Ru Ru Ru Ru Ru Ru Ru Ru Ru Ru Ru Ru Ru Ru Ru Ru Ru Ru Ru Ru Ru Ru Ru Ru Ru Ru Ru Ru Ru Ru Ru Ru Ru Ru Ru Ru Ru Ru Ru Ru Ru Ru Ru Ru Ru Ru Ru Ru Ru Ru Ti", "lowest_form_A": [[0.76, 2.33, 0.0], [1.58, 4.86, 0.0], [3.11, 3.06, 1.25], [3.92, 0.54, 1.25], [3.11, 3.06, 24.13], [3.92, 0.54, 24.13], [0.76, 7.38, 0.0], [1.58, 9.9, 0.0], [3.11, 8.11, 1.25], [3.92, 5.59, 1.25], [3.11, 8.11, 24.13], [3.92, 5.59, 24.13], [5.45, 7.38, 0.0], [6.26, 9.9, 0.0], [7.79, 8.11, 1.25], [8.6, 5.59, 1.25], [7.79, 8.11, 24.13], [8.6, 5.59, 24.13], [5.45, 12.43, 0.0], [6.26, 14.95, 0.0], [7.79, 13.16, 1.25], [8.6, 10.64, 1.25], [7.79, 13.16, 24.13], [8.6, 10.64, 24.13], [1.58, 1.25, 2.33], [0.76, 3.77, 2.33], [3.9, 1.97, 3.51], [3.12, 4.5, 3.51], [1.56, 2.69, 4.63], [0.78, 0.17, 4.63], [3.9, 3.43, 5.79], [3.12, 0.91, 5.79], [0.77, 1.62, 6.92], [1.56, 4.14, 6.92], [3.12, 2.35, 8.09], [3.9, 4.88, 8.07], [0.79, 3.07, 9.24], [1.57, 0.56, 9.2], [3.9, 1.27, 10.37], [3.09, 3.8, 10.4], [0.74, 4.53, 11.43], [3.96, 2.69, 12.7], [3.12, 0.19, 12.72], [0.78, 4.47, 13.95], [3.08, 3.79, 15.0], [3.91, 1.28, 15.02], [0.81, 3.07, 16.15], [1.58, 0.56, 16.19], [3.13, 2.35, 17.3], [3.91, 4.87, 17.3], [0.78, 1.62, 18.47], [1.56, 4.14, 18.46], [3.91, 3.43, 19.59], [3.13, 0.91, 19.59], [1.57, 2.69, 20.75], [0.79, 0.17, 20.75], [3.91, 1.97, 21.87], [3.12, 4.5, 21.87], [0.76, 3.77, 23.05], [1.58, 1.25, 23.05], [1.58, 6.3, 2.33], [0.76, 8.82, 2.33], [3.9, 7.02, 3.51], [3.12, 9.54, 3.51], [1.56, 7.74, 4.63], [0.78, 5.22, 4.63], [3.9, 8.48, 5.79], [3.12, 5.95, 5.8], [0.78, 6.67, 6.92], [1.56, 9.19, 6.93], [3.12, 7.4, 8.08], [3.9, 9.93, 8.08], [0.78, 8.12, 9.18], [1.56, 5.58, 9.2], [3.92, 6.32, 10.37], [3.1, 8.84, 10.37], [1.58, 7.03, 11.44], [0.77, 9.54, 11.43], [3.92, 7.73, 12.7], [3.1, 5.22, 12.7], [1.57, 7.03, 13.94], [0.84, 9.6, 13.89], [3.11, 8.83, 15.02], [3.92, 6.3, 15.02], [0.78, 8.13, 16.18], [1.57, 5.59, 16.18], [3.13, 7.4, 17.31], [3.91, 9.93, 17.32], [0.79, 6.67, 18.46], [1.57, 9.2, 18.44], [3.91, 8.48, 19.59], [3.13, 5.94, 19.58], [1.56, 7.74, 20.75], [0.78, 5.22, 20.75], [3.91, 7.02, 21.87], [3.12, 9.54, 21.87], [0.76, 8.82, 23.05], [1.58, 6.3, 23.05], [6.26, 6.3, 2.33], [5.44, 8.82, 2.33], [8.59, 7.02, 3.51], [7.8, 9.54, 3.51], [6.24, 7.74, 4.63], [5.46, 5.22, 4.63], [8.59, 8.48, 5.79], [7.8, 5.95, 5.79], [5.46, 6.67, 6.91], [6.24, 9.19, 6.91], [7.8, 7.4, 8.07], [8.59, 9.92, 8.08], [5.46, 8.12, 9.19], [6.25, 5.6, 9.2], [8.58, 6.32, 10.37], [7.79, 8.85, 10.38], [6.25, 7.03, 11.44], [5.45, 9.55, 11.45], [8.55, 7.79, 12.69], [7.8, 5.25, 12.69], [6.25, 7.03, 13.94], [5.46, 9.54, 13.93], [7.8, 8.84, 15.02], [8.62, 6.31, 15.01], [5.46, 8.12, 16.19], [6.29, 5.6, 16.18], [7.82, 7.4, 17.32], [8.6, 9.91, 17.31], [5.47, 6.66, 18.46], [6.26, 9.19, 18.47], [8.59, 8.48, 19.59], [7.81, 5.95, 19.6], [6.25, 7.74, 20.75], [5.46, 5.22, 20.75], [8.6, 7.02, 21.87], [7.81, 9.54, 21.87], [5.45, 8.82, 23.05], [6.27, 6.3, 23.05], [6.26, 11.34, 2.33], [5.45, 13.87, 2.33], [8.59, 12.07, 3.51], [7.8, 14.59, 3.51], [6.24, 12.79, 4.63], [5.46, 10.27, 4.63], [8.59, 13.53, 5.79], [7.8, 11.0, 5.79], [5.46, 11.71, 6.92], [6.24, 14.23, 6.91], [7.8, 12.44, 8.07], [8.58, 14.98, 8.07], [5.45, 13.17, 9.2], [6.23, 10.65, 9.2], [8.6, 11.38, 10.36], [7.79, 13.9, 10.37], [6.25, 12.08, 11.44], [5.46, 14.61, 11.45], [8.6, 12.82, 12.71], [7.78, 10.31, 12.68], [6.28, 12.09, 13.95], [5.47, 14.6, 13.94], [7.81, 13.89, 15.02], [8.62, 11.35, 15.0], [5.48, 13.18, 16.19], [6.23, 10.64, 16.18], [7.81, 12.43, 17.3], [8.6, 14.97, 17.31], [5.47, 11.71, 18.47], [6.25, 14.23, 18.47], [8.6, 13.52, 19.59], [7.81, 11.0, 19.59], [6.25, 12.79, 20.75], [5.47, 10.26, 20.75], [8.59, 12.07, 21.87], [7.81, 14.59, 21.87], [5.45, 13.87, 23.05], [6.26, 11.34, 23.06], [1.48, 1.97, 11.89]], "top_of_the_easiest_route_A": [[0.76, 2.33, 0.0], [1.58, 4.86, 0.0], [3.11, 3.06, 1.25], [3.92, 0.54, 1.25], [3.11, 3.06, 24.13], [3.92, 0.54, 24.13], [0.76, 7.38, 0.0], [1.58, 9.9, 0.0], [3.11, 8.11, 1.25], [3.92, 5.59, 1.25], [3.11, 8.11, 24.13], [3.92, 5.59, 24.13], [5.45, 7.38, 0.0], [6.26, 9.9, 0.0], [7.79, 8.11, 1.25], [8.6, 5.59, 1.25], [7.79, 8.11, 24.13], [8.6, 5.59, 24.13], [5.45, 12.43, 0.0], [6.26, 14.95, 0.0], [7.79, 13.16, 1.25], [8.6, 10.64, 1.25], [7.79, 13.16, 24.13], [8.6, 10.64, 24.13], [1.58, 1.25, 2.33], [0.77, 3.77, 2.33], [3.92, 1.97, 3.51], [3.13, 4.5, 3.51], [1.57, 2.69, 4.63], [0.8, 0.17, 4.63], [3.92, 3.43, 5.79], [3.14, 0.91, 5.79], [0.8, 1.62, 6.92], [1.58, 4.15, 6.91], [3.14, 2.34, 8.09], [3.93, 4.88, 8.06], [0.81, 3.08, 9.2], [1.59, 0.54, 9.23], [3.95, 1.27, 10.34], [3.15, 3.82, 10.36], [0.75, 4.56, 11.43], [3.98, 2.7, 12.68], [3.23, 0.14, 12.62], [0.77, 4.5, 13.94], [3.07, 3.8, 14.99], [3.86, 1.27, 14.99], [0.78, 3.05, 16.13], [1.55, 0.56, 16.2], [3.1, 2.34, 17.3], [3.88, 4.86, 17.3], [0.76, 1.62, 18.47], [1.54, 4.14, 18.45], [3.89, 3.42, 19.59], [3.11, 0.91, 19.6], [1.55, 2.69, 20.75], [0.77, 0.17, 20.75], [3.9, 1.97, 21.87], [3.11, 4.5, 21.87], [0.76, 3.77, 23.05], [1.58, 1.25, 23.06], [1.58, 6.3, 2.32], [0.77, 8.82, 2.33], [3.91, 7.02, 3.51], [3.13, 9.54, 3.51], [1.57, 7.74, 4.63], [0.79, 5.22, 4.63], [3.92, 8.48, 5.78], [3.14, 5.95, 5.79], [0.8, 6.68, 6.92], [1.58, 9.19, 6.93], [3.15, 7.4, 8.07], [3.92, 9.92, 8.07], [0.8, 8.12, 9.2], [1.59, 5.58, 9.19], [3.95, 6.33, 10.37], [3.15, 8.84, 10.36], [1.61, 7.04, 11.43], [0.88, 9.54, 11.68], [3.94, 7.73, 12.69], [3.11, 5.22, 12.7], [1.5, 7.07, 13.89], [1.14, 11.09, 13.72], [3.08, 8.83, 15.0], [3.89, 6.3, 15.01], [0.76, 8.12, 16.19], [1.56, 5.59, 16.17], [3.11, 7.4, 17.31], [3.88, 9.93, 17.32], [0.76, 6.68, 18.44], [1.55, 9.19, 18.46], [3.89, 8.48, 19.6], [3.1, 5.94, 19.58], [1.55, 7.74, 20.75], [0.77, 5.22, 20.75], [3.9, 7.02, 21.87], [3.11, 9.54, 21.87], [0.76, 8.82, 23.05], [1.58, 6.3, 23.05], [6.27, 6.3, 2.33], [5.45, 8.82, 2.33], [8.6, 7.02, 3.51], [7.81, 9.54, 3.51], [6.26, 7.74, 4.63], [5.48, 5.22, 4.63], [8.61, 8.48, 5.79], [7.82, 5.96, 5.79], [5.49, 6.67, 6.91], [6.27, 9.19, 6.91], [7.84, 7.4, 8.08], [8.61, 9.93, 8.07], [5.49, 8.12, 9.19], [6.29, 5.6, 9.2], [8.65, 6.3, 10.4], [7.83, 8.82, 10.38], [6.29, 7.02, 11.46], [5.5, 9.54, 11.43], [8.59, 7.74, 12.73], [7.84, 5.24, 12.72], [6.24, 7.04, 13.95], [5.44, 9.55, 13.94], [7.78, 8.86, 15.03], [8.5, 6.36, 15.11], [5.41, 8.13, 16.18], [6.22, 5.6, 16.2], [7.78, 7.4, 17.35], [8.57, 9.92, 17.31], [5.44, 6.66, 18.47], [6.22, 9.19, 18.46], [8.58, 8.48, 19.6], [7.79, 5.95, 19.6], [6.23, 7.74, 20.76], [5.45, 5.22, 20.75], [8.58, 7.02, 21.88], [7.8, 9.55, 21.87], [5.44, 8.82, 23.05], [6.26, 6.3, 23.05], [6.27, 11.34, 2.33], [5.45, 13.87, 2.33], [8.6, 12.07, 3.51], [7.81, 14.59, 3.51], [6.26, 12.79, 4.63], [5.48, 10.27, 4.63], [8.6, 13.53, 5.78], [7.82, 11.0, 5.79], [5.48, 11.71, 6.91], [6.27, 14.24, 6.91], [7.83, 12.45, 8.07], [8.61, 14.98, 8.09], [5.5, 13.18, 9.19], [6.28, 10.64, 9.19], [8.62, 11.38, 10.34], [7.84, 13.9, 10.39], [6.28, 12.08, 11.44], [5.48, 14.61, 11.46], [8.6, 12.81, 12.71], [7.79, 10.28, 12.68], [6.28, 12.08, 13.94], [5.46, 14.61, 13.94], [7.79, 13.89, 15.04], [8.61, 11.36, 15.0], [5.46, 13.17, 16.17], [6.2, 10.64, 16.18], [7.78, 12.43, 17.31], [8.57, 14.96, 17.31], [5.44, 11.72, 18.47], [6.23, 14.24, 18.47], [8.57, 13.52, 19.6], [7.79, 11.0, 19.59], [6.24, 12.79, 20.75], [5.46, 10.26, 20.75], [8.58, 12.06, 21.87], [7.79, 14.59, 21.88], [5.44, 13.87, 23.06], [6.26, 11.35, 23.06], [1.61, 2.14, 11.59]]}, "run_times": ["search for forms and paths on the learned potential PET-MAD, 14 runs (95 to 176 atoms): 2 to 3,744 s each on 8 vCPUs (AMD EPYC, Intel Xeon).", "search for forms and paths on the learned potential PET-MAD, 2 runs (175 to 177 atoms): 1,741 to 11,781 s each on 16 vCPUs (AMD EPYC, Intel Xeon).", "r²SCAN relaxations of forms, paths and saddles in the DFT code, 34 runs (175 to 176 atoms): 195 to 4,411 s each on 16 vCPUs (AMD EPYC, Intel Xeon).", "r²SCAN single point, with a search for lower electronic states, in the DFT code, 14 runs (175 to 176 atoms): 65 to 95 s each on one H100.", "PBEsol stresses of the perfect crystal, for its lattice, in the DFT code (2 atoms): 13 s on 16 vCPUs (AMD EPYC).", "PBEsol single point, with a search for lower electronic states, in the DFT code (176 atoms): 46 s on one H100.", "RPBE stresses of the perfect crystal, for its lattice, in the DFT code (2 atoms): 13 s on 16 vCPUs (AMD EPYC).", "RPBE single point, with a search for lower electronic states, in the DFT code, 4 runs (175 to 176 atoms): 835 to 1,854 s each on 16 vCPUs (Intel Xeon).", "PBEsol single point, with a search for lower electronic states, in the DFT code, 3 runs (175 atoms): 724 to 1,025 s each on 16 vCPUs (Intel Xeon).", "r²SCAN single point, with a search for lower electronic states, in the DFT code (176 atoms): 61 s on one H200.", "PBEsol single point, with a search for lower electronic states, in the DFT code (176 atoms): 31 s on one H200.", "RPBE single point, with a search for lower electronic states, in the DFT code (176 atoms): 27 s on one H100.", "r²SCAN relaxations of forms, paths and saddles in the DFT code, 9 runs (95 to 96 atoms): 154 to 900 s each on 8 vCPUs (AMD EPYC).", "r²SCAN single point, with a search for lower electronic states, in the DFT code, 8 runs (95 to 96 atoms): 522 to 679 s each on 8 vCPUs (AMD EPYC).", "PBEsol single point, with a search for lower electronic states, in the DFT code, 4 runs (95 to 96 atoms): 238 to 292 s each on 8 vCPUs (AMD EPYC).", "RPBE single point, with a search for lower electronic states, in the DFT code, 4 runs (95 to 96 atoms): 251 to 328 s each on 8 vCPUs (AMD EPYC)."]}